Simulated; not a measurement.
{"formula": "EuPd(IO3)4", "space_group": "P1", "property": "Bader charges", "method": {"name": "r²SCAN, with Bader's analysis of the density", "program": "our DFT code", "known_error": "In our tests on over 100 crystals, our DFT code's and VASP's mean charges of an element differed by 0.01 e in the median, and by about 0.3 e at most, in perchlorates, where our DFT code's match a calculation with all the electrons."}, "notes": ["Sites are numbered by element in the order of the structure's list, and are given only where an element's atoms differ by 0.05 e or more.", "A Bader charge is not an oxidation state: in a salt it's usually smaller, and in an alloy it also counts how the atoms share the space.", "Our own script averages the atoms' charges, and gives any maximum of the density on a bond between two like atoms of a non-metal or metalloid to those atoms.", "Electrons between the atoms, as in an electride, count as an atom's unless the density has a maximum there.", "The values leave out spin–orbit coupling.", "The remaining notes are on the crystal's structure and ground state.", "r²SCAN can make the volume of a compound of divalent Eu 5% too small.", "r²SCAN can choose the wrong magnetic order in a metal."], "caution": "The crystal's structure or ground state is in some doubt; see the notes after the results.", "structure": {"cell": {"a": 5.617, "b": 7.164, "c": 8.226, "alpha": 105.65, "beta": 96.84, "gamma": 111.57}, "sites": [["Eu", "1a", -0.0004, 0.0001, 0.0129], ["Pd", "1a", 0.2123, 0.0087, 0.459], ["I", "1a", 0.3075, 0.6377, 0.1708], ["I", "1a", 0.3112, 0.7127, 0.6977], ["I", "1a", 0.612, 0.3511, 0.8415], ["I", "1a", 0.6967, 0.3099, 0.3253], ["O", "1a", 0.0269, 0.3766, 0.0769], ["O", "1a", 0.0886, 0.7758, 0.2221], ["O", "1a", 0.0908, 0.8122, 0.6006], ["O", "1a", 0.1811, 0.7307, 0.8916], ["O", "1a", 0.3, 0.2539, 0.6808], ["O", "1a", 0.3365, 0.1999, 0.3128], ["O", "1a", 0.4197, 0.6369, 0.3848], ["O", "1a", 0.4575, 0.2804, 0.0129], ["O", "1a", 0.6137, 0.9588, 0.7848], ["O", "1a", 0.6459, 0.6257, 0.9064], ["O", "1a", 0.7174, 0.0597, 0.2209], ["O", "1a", 0.8199, 0.3512, 0.5508]], "relaxed_in": "r²SCAN", "starting_structure": "a guess, made by putting other elements into another crystal's structure, and relaxing or resizing it with learned potentials"}, "values": {"mean_charges_e": {"Eu": 1.9, "Pd": 0.92, "I": 2.66, "O": -1.12}, "charges_of_unlike_sites_e": {"I1": 2.65, "I2": 2.68, "I3": 2.69, "I4": 2.63, "O1": -1.17, "O2": -1.08, "O3": -1.06, "O4": -1.17, "O5": -1.05, "O6": -1.08, "O7": -1.11, "O8": -1.17, "O9": -1.15, "O10": -1.17, "O11": -1.15, "O12": -1.11}, "mean_basin_volumes_Å3": {"Eu": 17.7, "Pd": 18.9, "I": 16.7, "O": 15.3}}, "ground_state": {"method": "r²SCAN", "program": "our DFT code", "energy_above_hull_meV_per_atom": 45, "magnetic_order": "ferromagnetic", "kind_of_order_is_decided_in_this_method": false}, "notes_on_the_results": {"notes": ["The remaining notes are on the crystal's structure and ground state.", "The magnetic order is undecided, since the lowest states are too close to rank with confidence.", "r²SCAN puts europium's filled 4f states too high, which often closes a gap, and then makes its magnetic order unreliable. In that functional the crystal's electrons nearly fill whole bands, so the real one may well be a semiconductor.", "The ground state leaves out spin–orbit coupling, which would change its few states at the Fermi level."]}, "run_times": {"this_property": ["Our DFT code, r²SCAN single point with Bader charges (18 atoms, 378 k-points, spin-polarised): 17 min on 16 vCPUs (Intel Xeon)."]}}